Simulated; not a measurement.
{"formula": "BaAuGe2", "space_group": "Cmcm", "property": "orbital make-up of the electronic states", "method": {"name": "r²SCAN, with Löwdin's projections of the states", "program": "our DFT code", "known_error": "In our tests on 61 crystals, our DFT code and VASP agreed within 0.05 eV on a centre and 1 point on a share nine times in ten, but another choice of orbitals often changes a share by 10 to 60% of itself, and typically moves a centre by 0.1 eV, or by 0.3 for an early metal's d and 0.7 for a metal's p."}, "notes": ["Our DFT code projects the states on free atoms' orbitals, made orthogonal by Löwdin's method, and our own script averages over energy, so counts and shares are approximate.", "A shell's centre is the mean energy of the middle 80% of its filled states, over all its element's atoms, and its marks are the means around their 10% and 90% points. Its count includes its share of the bonds, so a formally empty shell has one too.", "Energies are from the Fermi level, and states are counted down to −12 eV, or −17 for Ba 5p, Ge 4s and Ge 4p. A shell may have gaps between its marks, so its centre is a mean and needn't be a level. Weight in a distant band can pull a mark far out, and the centre too.", "Densities of states are of both spins, and are converged to about 5%, except beside narrow peaks and in dips. Those at the Fermi level are averaged over about 0.1 eV, so beside a steep edge they take in its tail.", "The rest of the states lies in shells that aren't named, such as most elements' outer s, or in no orbital, as between the atoms. Most metals' empty p shells aren't projected on, so their neighbours' counts and shares take in part of that weight.", "The empty d shell of Ba is projected on for the shares, and not for the counts.", "The d shell of Ba is wide enough to take in part of the neighbours' states, so its weight at the Fermi level can be too high.", "These states are calculated without spin–orbit coupling, which would split Au 5d and Ba 5p."], "caution": "The crystal's structure or ground state is in some doubt; see the notes after the results.", "values": {"filled_shells": {"Ba 5p": {"electrons_per_atom": 6.0, "centre_eV": -13.98, "lower_mark_eV": -14.2, "upper_mark_eV": -13.5}, "Au 5d": {"electrons_per_atom": 9.6, "centre_eV": -5.06, "lower_mark_eV": -6.3, "upper_mark_eV": -4.1}, "Ge 4s": {"electrons_per_atom": 1.6, "centre_eV": -8.45, "lower_mark_eV": -11.0, "upper_mark_eV": -3.4}, "Ge 4p": {"electrons_per_atom": 3.2, "centre_eV": -2.9, "lower_mark_eV": -7.7, "upper_mark_eV": -0.7}}, "states_at_the_fermi_level_per_eV_per_atom": 0.26, "mean_states_per_eV_per_atom_in_ranges_from_the_fermi_level": {"−1.5 to 0 eV": 0.4, "−0.3 to 0 eV": 0.25, "0 to 0.3 eV": 0.32, "0 to 1.5 eV": 0.34}, "shares_at_the_fermi_level_percent": {"Ge 4p": 52, "Ba 5d": 30, "Au 5d": 5, "Ge 4s": 4, "the rest": 10}, "states_at_the_fermi_level_per_eV_per_atom_of_its_element": {"Ba 5d": 0.31, "Au 5d": 0.048, "Ge 4s": 0.019, "Ge 4p": 0.27}}, "structure": {"cell": {"a": 4.394, "b": 12.763, "c": 7.514}, "sites": [["Ba", "4c", 0, 0.1614, 0.25], ["Au", "4c", 0, 0.8955, 0.25], ["Ge", "8f", 0, 0.41, 0.069]], "relaxed_in": "r²SCAN", "starting_structure": "a guess, made by putting other elements into another crystal's structure, and relaxing or resizing it with learned potentials"}, "ground_state": {"method": "r²SCAN", "program": "our DFT code", "energy_above_hull_meV_per_atom": 9, "magnetic_order": "none"}, "notes_on_the_results": {"notes": ["Within 1.5 eV of the Fermi level the density of states, per eV and atom and averaged over about 0.1 eV, is highest (0.56) at −1.35 eV. It stays above half of that from −2.88 to −0.33 eV, which reaches beyond those 1.5 eV. Within 1.5 eV of the Fermi level it is lowest (0.24) at −0.10 eV.", "The remaining notes are on the crystal's structure and ground state.", "Learned potentials relaxed some other structures of this formula and put them higher, and DFT didn't calculate them, so one may still be lower."]}, "run_times": {"this_property": ["Our DFT code, r²SCAN single point with density of states, 2 runs (8 atoms, 405 k-points, 2,304-point k-mesh for the density of states): 35 to 38 s each on 16 vCPUs.", "Of these, the runs added for the analysis of the shells (methods run: r²SCAN) used 9.3 vCPU-minutes.", "Of these, the runs added for the analysis of the Fermi level (methods run: r²SCAN) used 10 vCPU-minutes.", "A calculation may also rest on runs that weren't added for it."]}}